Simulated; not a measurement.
{"series": "The cleavage of fcc Cu, with Te on Cu sites, 1 in 4 cells", "what_changes": "the plane", "about": "These values are gathered from the members' own records, and the series may have further members that aren't given here. A pair of members is compared in the methods that have both. The methods disagree on it if two put it in opposite orders, each by more than any stated margin, and it's otherwise too close to tell if one is within that margin. Signs are counted likewise. A percentage is null where the mean size is within the margin. Agreement between methods doesn't show that they're right.", "quantities": [{"quantity": "the change in the relaxed work of separation, in eV for each guest", "methods_and_checks": ["The work of separation is the energy to part the crystal at a cut, per unit area, and so is the sum of the two new faces' energies. The rigid one moves the two sides apart with no atom relaxed, and the traction is its slope with the opening. The relaxed work's change for each guest is the guest's energy on the new face less that in the crystal, which is the segregation energy in Rice and Wang's theory of embrittlement. A negative one weakens the crystal. The number of guests is fixed, as in a fast fracture, and every cell is neutral. r²SCAN relaxed a member in VASP 6.6.1 (a patched build), and any other functional is a single point on its structures, strained to its own lattice but for HSE06 and r²SCAN+rVV10. On the cases calculated so far, the main method missed its check against published measurements, most of them taken from abstracts or at second hand: against solutes' measured enthalpies of segregation to elements' surfaces, the sign was right in 63 of 69. The size was off by 85% (0.33 eV) at the median of 30, and typically 1.7 times the measured one, and the order was right in 87% of the pairs whose measurements differ by over 30%."], "members": [{"member": "(1 1 1)", "r2SCAN": -2.93, "PBEsol": -2.59, "RPBE": -2.29, "r2SCAN+rVV10": -2.93}, {"member": "(1 0 0)", "r2SCAN": -2.71, "PBEsol": -2.42, "RPBE": -2.12, "r2SCAN+rVV10": -2.75}], "agreement": {"margin": 0.03, "all methods": {"on_each_member's_sign": {"agree": 2, "disagree": 0}, "on_each_pair's_order": {"agree": 1, "disagree": 0}}, "PBEsol against r2SCAN": {"on_each_member's_sign": {"agree": 2, "disagree": 0}, "on_each_pair's_order": {"agree": 1, "disagree": 0}, "mean_difference": 0.315, "mean_absolute_difference_as_percent_of_the_mean_size": 11.2, "mean_absolute_difference_in_changes_between_members_as_percent_of_their_mean_size": 22.7}, "RPBE against r2SCAN": {"on_each_member's_sign": {"agree": 2, "disagree": 0}, "on_each_pair's_order": {"agree": 1, "disagree": 0}, "mean_difference": 0.615, "mean_absolute_difference_as_percent_of_the_mean_size": 21.8, "mean_absolute_difference_in_changes_between_members_as_percent_of_their_mean_size": 22.7}, "r2SCAN+rVV10 against r2SCAN": {"on_each_member's_sign": {"agree": 2, "disagree": 0}, "on_each_pair's_order": {"agree": 1, "disagree": 0}, "mean_difference": -0.02, "mean_absolute_difference_as_percent_of_the_mean_size": 0.7, "mean_absolute_difference_in_changes_between_members_as_percent_of_their_mean_size": 18.2}}}, {"quantity": "the change in the peak of the rigid traction, in per cent", "methods_and_checks": ["The work of separation is the energy to part the crystal at a cut, per unit area, and so is the sum of the two new faces' energies. The rigid one moves the two sides apart with no atom relaxed, and the traction is its slope with the opening. The relaxed work's change for each guest is the guest's energy on the new face less that in the crystal, which is the segregation energy in Rice and Wang's theory of embrittlement. A negative one weakens the crystal. The number of guests is fixed, as in a fast fracture, and every cell is neutral. r²SCAN relaxed a member in VASP 6.6.1 (a patched build), and any other functional is a single point on its structures, strained to its own lattice but for HSE06 and r²SCAN+rVV10. On the cases calculated so far, the main method missed its check against published measurements, most of them taken from abstracts or at second hand: against solutes' measured enthalpies of segregation to elements' surfaces, the sign was right in 63 of 69. The size was off by 85% (0.33 eV) at the median of 30, and typically 1.7 times the measured one, and the order was right in 87% of the pairs whose measurements differ by over 30%."], "members": [{"member": "(1 1 1)", "r2SCAN": -42.3, "PBEsol": -36.2, "RPBE": -40.1, "r2SCAN+rVV10": -39.2}, {"member": "(1 0 0)", "r2SCAN": -33.0, "PBEsol": -28.2, "RPBE": -31.4, "r2SCAN+rVV10": -30.9}], "agreement": {"margin": 1.0, "all methods": {"on_each_member's_sign": {"agree": 2, "disagree": 0}, "on_each_pair's_order": {"agree": 1, "disagree": 0}}, "PBEsol against r2SCAN": {"on_each_member's_sign": {"agree": 2, "disagree": 0}, "on_each_pair's_order": {"agree": 1, "disagree": 0}, "mean_difference": 5.45, "mean_absolute_difference_as_percent_of_the_mean_size": 14.5, "mean_absolute_difference_in_changes_between_members_as_percent_of_their_mean_size": 14.0}, "RPBE against r2SCAN": {"on_each_member's_sign": {"agree": 2, "disagree": 0}, "on_each_pair's_order": {"agree": 1, "disagree": 0}, "mean_difference": 1.9, "mean_absolute_difference_as_percent_of_the_mean_size": 5.0, "mean_absolute_difference_in_changes_between_members_as_percent_of_their_mean_size": 6.5}, "r2SCAN+rVV10 against r2SCAN": {"on_each_member's_sign": {"agree": 2, "disagree": 0}, "on_each_pair's_order": {"agree": 1, "disagree": 0}, "mean_difference": 2.6, "mean_absolute_difference_as_percent_of_the_mean_size": 6.9, "mean_absolute_difference_in_changes_between_members_as_percent_of_their_mean_size": 10.8}}}]}